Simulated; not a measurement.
{"formula": "Sr4SiAt4", "space_group": "C2/m", "property": "relaxed structure and formation energy", "method": {"name": "r²SCAN+rVV10", "program": "our DFT code", "known_error": "On compounds with a large volume per atom in our tests, it missed measured formation enthalpies by 0.06 eV per atom and volumes by 1.7% on average."}, "notes": ["A learned potential took the relaxation's first steps, and DFT finished it. No distortion of lower symmetry was looked for, except any that an order of spins or orbitals brings, so the crystal may be unstable against one.", "The values with spin–orbit coupling rest on a further run, with no atom moved. All the others leave it out. In our tests on six compounds, our DFT code and VASP differed by 0.01 eV per atom on average in the coupling's effect on the formation energy.", "The hull is built from a list of measured and predicted phases of these elements, in the same method. Most of those were relaxed by a learned potential and then loosely by DFT, which in a few left the potential's cell as it was.", "A label such as Sr1 counts that element's sites, in the structure's order.", "Our list of phases has no other structure of this formula, so none was compared.", "Nearly all the compounds of At from which the hull is built are copies of like elements' compounds, so a missing competing phase is likelier than usual.", "Spin–orbit coupling, left out unless a result names it, is strong in At. In our r²SCAN tests it raised four astatides' formation energies by 0.2 eV per At atom, lowered KAtF₄'s by as much, and narrowed the astatides' gaps by up to 0.9 eV.", "Astatine has no stable isotope, so this crystal is radioactive."], "caution": "Some of these results are doubtful; see the notes after them.", "values": {"formation_energy_eV_per_atom": -1.335, "energy_above_hull_meV_per_atom": 0, "band_gap_eV": 0.8, "gap_is_direct": false, "least_direct_gap_eV": 0.85, "density_g_per_cm3": 5.35, "volume_Å3_per_atom": 42.01, "magnetic_order": "none", "formation_energy_with_spin_orbit_eV_per_atom": -1.234, "band_gap_with_spin_orbit_eV": 0.78, "least_direct_gap_with_spin_orbit_eV": 0.85, "dimensions_of_bonding": 3, "is_polar": false, "nearest_neighbours_Å": {"Sr–Si": 3.03, "Sr–At": 3.43}, "neighbours": {"Sr1": "1 Si at 3.03 Å and 5 At (2 at 3.43 and 3 at 3.50 Å)", "Sr2": "2 Si at 3.10 Å (99° apart) and 4 At (1 at 3.52, 1 at 3.53 and 2 at 3.60 Å)", "Si": "6 Sr (2 at 3.03 and 4 at 3.10 Å) [octahedron, angles 81 to 99°]", "At1": "5 Sr (2 at 3.50, 1 at 3.53 and 2 at 3.60 Å)", "At2": "4 Sr (2 at 3.43, 1 at 3.50 and 1 at 3.52 Å)"}, "lowest_mixture_of_other_formulas": [{"formula": "Sr3SiAt2", "space_group": "Fddd", "share_of_atoms": 0.667, "formation_energy_eV_per_atom": -1.133, "structure_is_by_analogy": true}, {"formula": "SrAt2", "space_group": "P-3m1", "share_of_atoms": 0.333, "formation_energy_eV_per_atom": -1.669, "structure_is_by_analogy": true}], "energy_above_that_mixture_meV_per_atom": -23}, "structure": {"cell": {"a": 15.892, "b": 4.733, "c": 11.608, "beta": 120.01}, "sites": [["Sr", "4i", 0.1781, 0, 0.275], ["Sr", "4i", 0.4165, 0, 0.0846], ["Si", "2a", 0, 0, 0], ["At", "4i", 0.1884, 0, 0.789], ["At", "4i", 0.396, 0, 0.5805]], "relaxed_in": "r²SCAN+rVV10", "before_relaxation": {"source": "a guess, made by putting other elements into another crystal's structure, with its cell estimated from like compounds, by learned potentials and a fit to DFT's volumes", "space_group": "C2/m", "cell": {"a": 16.096, "b": 4.77, "c": 11.631, "beta": 120.12}, "sites": [["Sr", "4i", 0.1745, 0, 0.2787], ["Sr", "4i", 0.4133, 0, 0.0773], ["Si", "2a", 0, 0, 0], ["At", "4i", 0.1873, 0, 0.7823], ["At", "4i", 0.4018, 0, 0.5803]]}}, "notes_on_the_results": {"notes": ["The formation energy is relative to fcc Sr (ferromagnetic in r²SCAN+rVV10, unlike the real metal; the moments lower that metal by about 8 meV per Sr atom), diamond Si and solid At₂ (a calculated form, as the solid has never been made).", "The relaxed crystal is itself among the listed phases, one built by analogy with a form of Sr₄SiI₄.", "No moments survive from a start with parallel spins.", "The band gap is indirect, from Γ to the zone-boundary point k = (1, 0, 0). The least direct gap lies at the zone-boundary point k = (1, 0, 0). Here k is in the reciprocal axes of the conventional cell.", "Spin–orbit coupling changes the gap by at most a third, and on average narrows the direct gaps by under a third of the least one, so the bands are taken not to be inverted by it.", "At its size, the gap in r²SCAN+rVV10 is typically 20 to 40% too narrow, by our tests, and can be under half the real one."]}, "run_times": {"relaxation_and_ground_state": ["The learned potential PET-MAD, first guess at the structure, which DFT may not use (9 atoms): 7 s on 4 vCPUs (AMD EPYC).", "Our DFT code, r²SCAN+rVV10 single point, 2 runs (9 atoms): 43 s (36 k-points) and 3.0 min (30 k-points, spin-polarised) on 4 vCPUs (Intel Xeon).", "Our DFT code, r²SCAN+rVV10 relaxation, 2 runs (9 atoms): 51 s (108 k-points, 2 steps) and 4.8 min (48 k-points, 21 steps) on 16 vCPUs.", "Our DFT code, r²SCAN+rVV10 single point with band energies, 2 runs (9 atoms, 81 k-points): 16 s (bands at 115 k-points) and 20 s (bands at 21 k-points) on 16 vCPUs (AMD EPYC).", "Our DFT code, r²SCAN+rVV10+SOC single point with band energies, 2 runs (9 atoms, 36 k-points): 82 s (bands at 9 k-points) and 10 min (with a search for the band edges over many further k-points) on 16 vCPUs (Intel Xeon).", "Together these used 5.0 vCPU-hours."]}}